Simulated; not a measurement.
{"formula": "AgPSe3F6", "space_group": "C2/m", "property": "orbital make-up of the electronic states", "method": {"name": "r²SCAN+rVV10, with Löwdin's projections of the states", "program": "our DFT code", "known_error": "In our tests on 61 crystals, our DFT code and VASP agreed within 0.05 eV on a centre and 1 point on a share nine times in ten, but another choice of orbitals often changes a share by 10 to 60% of itself, and typically moves a centre by 0.1 eV, or by 0.3 for an early metal's d and 0.7 for a metal's p."}, "notes": ["Our DFT code projects the states on free atoms' orbitals, made orthogonal by Löwdin's method, and our own script averages over energy, so counts and shares are approximate.", "A shell's centre is the mean energy of the middle 80% of its filled states, over all its element's atoms, and its marks are the means around their 10% and 90% points. Its count includes its share of the bonds, so a formally empty shell has one too.", "What a shell has below the lowest energy that is counted, as in the 2s bands of N, O and F, is left out, so its count can be short.", "Energies are from the valence-band top, and states are counted down to −12 eV. A shell may have gaps between its marks, so its centre is a mean and needn't be a level. Weight in a distant band can pull a mark far out, and the centre too.", "The shares of the highest filled and the lowest empty state are means over any states that are degenerate with them. Those within 0.3 eV can differ, since a flatter band nearby can outweigh that state.", "The rest of the states lies in shells that aren't named, such as most elements' outer s, or in no orbital, as between the atoms. Most metals' empty p shells aren't projected on, so their neighbours' counts and shares take in part of that weight.", "These states are calculated without spin–orbit coupling, which would split Se 4p.", "The remaining notes are on the crystal's structure and ground state.", "r²SCAN+rVV10 puts Cu's and Ag's filled d levels too high, so such a compound's gap is typically 1 to 2 eV too narrow, and can close."], "values": {"filled_shells": {"Ag 4d": {"electrons_per_atom": 9.9, "centre_eV": -2.61, "lower_mark_eV": -3.9, "upper_mark_eV": -1.5}, "P 3p": {"electrons_per_atom": 0.8, "centre_eV": -8.36, "lower_mark_eV": -8.5, "upper_mark_eV": -7.8}, "Se 4p": {"electrons_per_atom": 3.7, "centre_eV": -3.16, "lower_mark_eV": -5.4, "upper_mark_eV": -0.5}, "F 2p": {"electrons_per_atom": 5.6, "centre_eV": -5.27, "lower_mark_eV": -8.5, "upper_mark_eV": -3.3}}, "shares_within_0.3_eV_of_the_valence_band_top_percent": {"Se 4p": 70, "Ag 4d": 23, "F 2p": 2, "the rest": 5}, "shares_within_0.3_eV_of_the_conduction_band_bottom_percent": {"Se 4p": 82, "F 2p": 2, "Ag 4d": 1, "the rest": 15}, "shares_of_the_highest_filled_state_percent": {"Se 4p": 81, "Ag 4d": 17, "F 2p": 1, "the rest": 1}, "shares_of_the_lowest_empty_state_percent": {"Se 4p": 78, "Ag 4d": 1, "F 2p": 1, "the rest": 20}}, "structure": {"cell": {"a": 9.12, "b": 14.972, "c": 5.209, "beta": 92.09}, "sites": [["Ag", "2a", 0, 0, 0], ["Ag", "2d", 0, 0.5, 0.5], ["P", "4g", 0, 0.3265, 0], ["Se", "4i", 0.2245, 0, 0.6209], ["Se", "8j", 0.1118, 0.1215, 0.3958], ["F", "8j", 0.0899, 0.3288, 0.2727], ["F", "8j", 0.1073, 0.2513, 0.8945], ["F", "8j", 0.1088, 0.4046, 0.8962]], "relaxed_in": "r²SCAN+rVV10", "starting_structure": "a guess, made by putting other elements into another crystal's structure, and relaxing or resizing it with learned potentials"}, "ground_state": {"method": "r²SCAN+rVV10", "program": "our DFT code", "energy_above_hull_meV_per_atom": 0, "magnetic_order": "none"}, "run_times": {"this_property": ["Our DFT code, r²SCAN+rVV10 single point with density of states (22 atoms, 80 k-points, 539-point k-mesh for the density of states): 47 s on 16 vCPUs (AMD EPYC)."]}}